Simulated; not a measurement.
{"formula": "LaHfNi2Si2", "space_group": "P-3m1", "property": "plasma frequency and Fermi velocity", "method": {"name": "r²SCAN", "program": "The DFT code and BoltzTraP2 26.3.1", "known_error": "In our tests on 28 metals, its plasma frequencies missed the measured ones by 13% in the median and were mostly too high, most of all in the magnets Fe and FeSn, at 1.7 and 2.6 times the measured."}, "notes": ["BoltzTraP2 interpolated the bands from 604 irreducible k-points. The sums over the Fermi surface are at 300 K, without spin–orbit coupling. The plasma frequency is Drude's, unscreened. All electrons are taken to have one mean free path λ, which isn't calculated. Correlations that make electrons heavier are left out."], "values": {"plasma_frequency_eV": 3.49, "rms_fermi_velocity_1e5_m_per_s": 4.02, "resistivity_times_mean_free_path_1e-16_ohm_m2": 17.5, "lowest_plasma_frequency_eV": 3.45, "highest_plasma_frequency_eV": 3.51, "resistivity_times_mean_free_path_along_best_axis_1e-16_ohm_m2": 16.6, "resistivity_times_mean_free_path_along_worst_axis_1e-16_ohm_m2": 18.0}, "structure": {"cell": {"a": 4.104, "c": 7.232}, "sites": [["La", "1a", 0, 0, 0], ["Hf", "1b", 0, 0, 0.5], ["Ni", "2d", "1/3", "2/3", 0.327], ["Si", "2d", "1/3", "2/3", 0.7051]], "relaxed_in": "r²SCAN", "starting_structure": "a guess, made by putting other elements into another crystal's structure, and relaxing or resizing it with learned potentials"}, "ground_state": {"method": "r²SCAN", "program": "dft", "energy_above_hull_meV_per_atom": 4, "magnetic_order": "none"}, "notes_on_the_results": {"notes": ["The plasma frequency is 3.51 eV in the ab plane and 3.45 along c, with a root mean square of 3.49. On their own k-mesh, these sums have 0.51 states per eV and atom at the Fermi level.", "The resistivity times λ is 18.0 × 10⁻¹⁶ Ω m² in the ab plane and 16.6 along c, with a harmonic mean of 17.5."]}, "run_times": {"this_property": ["r²SCAN single point with band energies, 2 runs (6 atoms, 450 k-points): 12 s (bands at 94 k-points) and 21 s (bands at 234 k-points) on 4 vCPUs (AMD EPYC).", "r²SCAN single point with band energies, 3 runs (6 atoms, 450 k-points): from 9 s (bands at 320 k-points) to 12 s (bands at 604 k-points) on 16 vCPUs (AMD EPYC), summing to 30 s.", "BoltzTraP2, band interpolation and Boltzmann transport, 3 runs (6 atoms, 4 bands): from 3 s (94 irreducible k-points) to 6 s (604 irreducible k-points) on 4 vCPUs (AMD EPYC), summing to 13 s.", "Together these used 11 vCPU-minutes."]}}